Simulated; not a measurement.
{"property": "segregation of a dopant, solute or vacancy to a planar fault", "host": "TiN", "host_structure": "rock-salt", "fault": "top of the slip by 1/2[1 -1 0] on (1 1 0)", "guest": "Zr on a site of Ti", "series": ["Guests on sites of Ti at the top of the slip by 1/2[1 -1 0] on (1 1 0) in rock-salt TiN"], "definition": "A segregation energy is that of the cell with the guest at a site, less that with it at the reference, 11.4 Å from the fault's middle. A negative one means that the fault binds the guest. The crystal has slipped by 0.50 of the vector, where its energy is highest, so a negative one lowers the barrier to slip.", "method": "r²SCAN, with plane waves and PAW, in a fixed periodic cell of 120 sites, in which the faults lie 23 Å apart and the guest 7.3 Å from its images. The learned potential PET-MAD, which knows no charge, relaxed 15 starts, with the guest or its neighbours pushed off each site. r²SCAN relaxed every atom, from each ideal site, keeping each start's symmetry, with each atomic plane's centre held sideways. The plane waves faded out smoothly about a cutoff of 510 eV, with Gaussian smearing of 0.2 eV, and energies are taken to zero width. It was relaxed on 4×4×1 k-points, and its energy is on 10×10×2. The DFT code's search for lower electronic states ran on each final structure, on the coarser mesh, and included magnetic ones. PBEsol and RPBE repeated the main sites as single points on r²SCAN's structures, at 480 and 480 eV. The structures were scaled by 0.993 for PBEsol and 1.010 for RPBE, which brings the pure host to that functional's own volume. There is no spin–orbit coupling, and no vibration or temperature. Neighbours are listed out to 2.58 Å, or to 1.22 times the nearest one's distance if that is more.", "known_errors": "These segregation energies haven't been checked against measurements. Wider or longer cells, or denser k-meshes, moved the energies of ten substitutional solutes in nonmagnetic elemental metals by 0.005 eV (5%) on average, and at most by 0.02. Larger cells weren't tried in compounds. A search with three times the starts and no symmetry changed one of 13 cases drawn at random, none of them an interstitial, by over 0.01 eV. That was Ni in TiN, by 0.06, which can leave its site in several directions. A metal's expansion is an estimate, corrected by the finer mesh's stress and a guessed stiffness, and can differ by 0.05 Å from its relaxed structure's.", "segregation_energy_on_the_site_nearest_the_fault's_middle_eV": {"r2SCAN": 0.035, "PBEsol": 0.006, "RPBE": 0.059}, "agreement": "A method is within 0.01 of zero, so the sign is unsure. They span 0.053, or 159% of their mean size.", "lowest_site_near_the_fault": {"height_ang": 3.91, "segregation_energy_eV": {"r2SCAN": -0.002, "PBEsol": -0.002, "RPBE": 0.002}}, "sites": [{"height_ang": 1.0, "segregation_energy_eV": {"r2SCAN": 0.035, "PBEsol": 0.006, "RPBE": 0.059}, "r2SCAN": {"without_the_guest": {"neighbours_ang": "1 N at 1.997, 2 N at 2.047, 2 N at 2.116", "bader_charge_e": 1.76}, "neighbours_ang": "1 N at 2.067, 2 N at 2.149, 2 N at 2.173", "move_off_the_site_ang": 0.05, "bader_charge_e": 1.99, "segregation_on_the_coarser_mesh_eV": 0.031}}, {"height_ang": 2.41, "segregation_energy_eV": {"r2SCAN": 0.07, "PBEsol": 0.05, "RPBE": 0.066}, "r2SCAN": {"without_the_guest": {"neighbours_ang": "2 N at 2.065, 2 N at 2.116, 2 N at 2.128", "bader_charge_e": 1.86}, "neighbours_ang": "2 N at 2.149, 2 N at 2.171, 2 N at 2.206", "move_off_the_site_ang": 0.03, "bader_charge_e": 2.1, "segregation_on_the_coarser_mesh_eV": 0.065}}, {"height_ang": 3.91, "segregation_energy_eV": {"r2SCAN": -0.002, "PBEsol": -0.002, "RPBE": 0.002}, "r2SCAN": {"without_the_guest": {"neighbours_ang": "2 N at 2.116, 4 N at 2.124", "bader_charge_e": 1.81}, "neighbours_ang": "2 N at 2.174, 2 N at 2.183, 2 N at 2.204", "move_off_the_site_ang": 0.01, "bader_charge_e": 2.05, "segregation_on_the_coarser_mesh_eV": -0.002}}, {"height_ang": 9.9, "segregation_energy_eV": {"r2SCAN": 0.002}, "r2SCAN": {"without_the_guest": {"neighbours_ang": "6 N at 2.116", "bader_charge_e": 1.83}, "neighbours_ang": "2 N at 2.173, 4 N at 2.184", "move_off_the_site_ang": 0.0, "bader_charge_e": 2.09, "segregation_on_the_coarser_mesh_eV": -0.003}}, {"height_ang": 11.39, "role": "the reference", "stands_at_eV": 0.0, "r2SCAN": {"without_the_guest": {"neighbours_ang": "6 N at 2.116", "bader_charge_e": 1.83}, "neighbours_ang": "2 N at 2.172, 4 N at 2.182", "move_off_the_site_ang": 0.0, "bader_charge_e": 2.09}}], "relaxation_volume_at_the_reference_from_the_cell's_pressure_r2SCAN_ang3": 5.9, "clean_fault_r2SCAN": {"energy_mJ_per_m2": 1446, "expansion_along_the_normal_ang": 0.37, "volume_for_each_site_ang3": 9.63}, "perfect_crystal_r2SCAN": {"space_group": "Fm-3m (225)", "unstrained_cell_to_which_the_indices_refer": {"a_ang": 4.232, "b_ang": 4.232, "c_ang": 4.232, "alpha": 90.0, "beta": 90.0, "gamma": 90.0}, "bulk_modulus_at_fixed_shape_and_sites_GPa": 296}, "structures_r2SCAN": {"about": "The atoms are those nearest the guest, in Å from it, with z along the fault's normal.", "cell_ang": [[5.985, -4.232, 0.0], [5.985, 4.232, 0.0], [0.0, -2.116, 22.804]], "at_a_height_of_1.0_ang": ["Zr 0.000 0.000 0.000", "N 0.000 0.000 -2.067", "N -1.531 0.000 1.508", "N 1.531 0.000 1.508", "N 0.000 -2.173 0.023", "N 0.000 2.174 0.023", "Ti 0.000 -2.176 -2.008", "Ti 0.000 2.178 -2.008", "Ti 0.000 0.001 3.006", "Ti -1.506 2.142 1.491", "Ti 1.506 2.142 1.491", "Ti -1.506 -2.142 1.491", "Ti 1.506 -2.142 1.491", "Ti 3.017 0.000 0.056", "Ti -3.017 0.000 0.056", "N 2.988 0.000 -1.942", "N -2.988 0.000 -1.942", "N 0.000 -2.116 2.989", "N 0.000 2.116 2.989", "N -2.992 -2.116 0.044", "N 2.992 -2.116 0.044", "Ti -1.503 0.000 -3.394", "Ti 1.503 0.000 -3.394"], "at_the_reference": ["Zr 0.000 0.000 0.000", "N 0.000 -2.172 0.000", "N 0.000 2.172 0.000", "N 1.539 0.000 -1.547", "N -1.539 0.000 1.547", "N 1.539 0.000 1.547", "N -1.539 0.000 -1.547", "Ti 3.025 0.000 0.000", "Ti -3.025 0.000 0.000", "Ti 1.515 -2.142 1.521", "Ti 1.515 -2.142 -1.521", "Ti -1.515 2.142 1.521", "Ti -1.515 2.142 -1.521", "Ti 1.515 2.142 1.521", "Ti 1.515 2.142 -1.521", "Ti -1.515 -2.142 1.521", "Ti -1.515 -2.142 -1.521", "Ti 0.000 0.000 -3.049", "Ti 0.000 0.000 3.049", "N -2.993 2.116 0.000", "N 2.993 2.116 0.000", "N 0.000 -2.116 3.007", "N 0.000 -2.116 -3.007", "N 0.000 2.116 3.007", "N 0.000 2.116 -3.007"]}, "run_times": ["r²SCAN relaxation of the perfect crystal, in the DFT code (2 atoms): 21 s on 8 vCPUs (AMD EPYC).", "r²SCAN single points of the perfect crystal, in the DFT code (30 atoms): 442 s on 8 vCPUs (AMD EPYC).", "r²SCAN relaxations and single points along a slip, in the DFT code, 6 runs (30 atoms): 153 to 212 s each on 16 vCPUs (AMD EPYC).", "a search of a guest's sites and forms on the learned potential PET-MAD (120 atoms): 54 s on 16 vCPUs (AMD EPYC).", "r²SCAN runs of the wide cell without a guest, in the DFT code, 2 runs (120 atoms): 205 to 891 s each on 16 vCPUs (AMD EPYC, AMD EPYC 9755).", "r²SCAN relaxation and single point of a guest at one site, in the DFT code, 5 runs (120 atoms): 795 to 1,668 s each on 16 vCPUs (AMD EPYC, Intel Xeon).", "PBEsol search for the perfect crystal's volume, in the DFT code (2 atoms): 8 s on 8 vCPUs (AMD EPYC).", "PBEsol single points on r²SCAN's structures, in the DFT code, 4 runs (120 atoms): 340 to 674 s each on 16 vCPUs (AMD EPYC 9755, Intel Xeon 6975P-C).", "RPBE search for the perfect crystal's volume, in the DFT code (2 atoms): 6 s on 8 vCPUs (AMD EPYC).", "RPBE single points on r²SCAN's structures, in the DFT code, 4 runs (120 atoms): 477 to 725 s each on 16 vCPUs (AMD EPYC 9755, Intel Xeon 6975P-C)."]}